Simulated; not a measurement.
{"material": "R-3m PtCoO₂(0001) on Fddd Sc₂S₃(001)", "family": "metals on semiconductors and insulators", "design": {"substrate": "Sc2S3", "film": "PtCoO2", "fit": 1}, "method": "One abrupt interface between two stoichiometric slabs in vacuum, at 0 K, with the film strained to the substrate. Indices are on the axes of each space group's standard setting. Each crystal was relaxed beforehand in r²SCAN+rVV10 in VASP. The learned potential PET-MAD ranked its faces and endings, and with D3 chose the arrangement, and but for magnetic metals and some other magnets set the film's thinning and inner displacements and each slab's far face, which DFT holds as they are. r²SCAN+rVV10 in our DFT code (PAW, 480 eV, dipole correction) relaxed up to 6 Å on each side of the interface, and the same atoms of each slab alone, for up to three pairs of endings. The values are those of the pair with the highest work of separation less the cost of its two cuts, which is the potential's less what the bare slabs gain in DFT. Band edges are those of the unstrained bulk crystals in HSE06, plus any spin–orbit shift from r²SCAN in VASP, lined up by the atoms' potentials in each slab's middle, and followed to the interface along any field there.", "check_against_measurements": {"summary": "The barriers were compared with published measurements on 249 pairs, whatever face was measured and with a pair's two barriers related by its measured gap, and were 0.45 eV off for electrons and 0.53 for holes (root mean square), with the largest misses on wide gaps. Their differences between two substrates under one metal beat predicting none, though for electrons only narrowly without the gaps of over 5 eV, but those between two metals on one substrate didn't: they were 0.44 eV off against 0.38, though 70% of those measured at 0.2 eV or more had the right sign. The works were compared with those of 62 pairs, mostly from liquid drops on ceramics or glass and then raised by 28% (the median by which the solid metals' calculated surface energies exceed their liquids' measured surface tensions), and were 0.76 J/m² too high on average, most of all on nitrides, SiC and diamond, and their differences were worse than predicting none (1.04 against 0.54 J/m²). The dipole is unchecked. Where two metals' barriers were calculated to differ by 0.65 eV or more, the measured difference was typically a third of that, so a ranking of metals is the calculation's, and may not hold in real contacts. The 25 electron barriers that were calculated at 0.6 eV or less, with 1.5 eV or more for holes, were 0.5 eV too low on average. About a fifth of the library was added after this comparison: most of its magnets, ordered alloys and semimetals, every crystal of over 24 atoms, and those with Pr, Nd or a noble gas. Eleven electron barriers with those metals, seven of them Cr's, were then 0.77 eV off, or 0.43 without Cr on BN, which was 2.2 eV too low. Three more were stopped unfinished.", "properties": {"electron barrier": {"bar": "missed, with an error in a change of substrate of 0.63 eV, against a bar of 0.40 and 1.31 for predicting no change", "least_change_taken_as_resolved": "0.65 eV"}, "hole barrier": {"bar": "missed, with an error in a change of substrate of 0.80 eV, against a bar of 0.40 and 1.71 for predicting no change", "least_change_taken_as_resolved": "0.8 eV"}}, "failed": {"a barrier's change between two metals on one substrate": "an error of 0.44 eV, against a bar of 0.40 and 0.38 for predicting no change", "work of separation": "an error in a change of 1.04 J/m², against a bar of 0.45 and 0.54 for predicting no change"}}, "known_limit": "Against measurements of liquid metals on crystals with a gap, this method's works of separation did worse than predicting no change. They are those of ideal, clean faces, and can be many times the measured ones, above all on diamond, SiC and nitrides. Our DFT code often warns that a k-mesh, which is shifted off Γ, lacks the crystal's symmetry. For 107 bulk crystals with that warning, the HSE06 gaps were within 0.1 eV of VASP's. Its effect on the slabs is untested.", "warnings": ["Nothing tests how far the two crystals would react in time, or whether this interface could be grown. Other faces, endings or oxygen contents can give very different values."], "caution": "Some of these results are doubtful; see the notes after them.", "substrate": {"formula": "Sc2S3", "space_group": "Fddd", "lattice_lengths_A": [7.385, 10.382, 22.053], "face": "(001)", "cells_in_the_ending": 1, "outer_planes_before_relaxing": "ScS₂, Sc₂S₂ at 1.8 Å", "on_the_relaxed_bare_face": "each element's outermost atom lies at a depth of 0.0 Å for S and 0.3 Å for Sc", "hse06_gap_eV": 1.93, "r2scan_rvv10_gap_without_spin_orbit_coupling_eV": 1.31, "spin_orbit_coupling_included": false, "bare_ionisation_energy_eV": 6.01, "bare_electron_affinity_eV": 4.08}, "film": {"formula": "PtCoO2", "space_group": "R-3m", "lattice_lengths_A": [2.815, 2.815, 17.819], "face": "(0001)", "cells_in_the_ending": 1, "outer_planes_before_relaxing": "Pt, O at 2.0 Å, Co at 3.0 Å", "on_the_relaxed_bare_face": "each element's outermost atom lies at a depth of 0.0 Å for Pt, 2.0 Å for O and 3.0 Å for Co", "note": "The lattice lengths are the unstrained crystal's, and the bare levels the strained film's.", "bare_work_function_eV": 5.15}, "fit": "11 cells of PtCoO₂(0001) on 2 of Sc₂S₃(001), with [41-50] along [100], in 76.7 Å² and 168 atoms; the film is strained by +3.9% and −2.2% in the plane and +0.0% along its normal", "values": {"electron_barrier_eV": 0.3, "hole_barrier_eV": 1.63, "work_of_separation_J_per_m2": 2.61, "shortest_distance_across_A": 2.24, "interface_dipole_eV": 0.77}, "standard_errors": {"electron_barrier_eV": 0.2, "hole_barrier_eV": 0.2, "interface_dipole_eV": 0.2}, "definitions": {"electron_barrier_eV": "The substrate's conduction edge less the Fermi level.", "hole_barrier_eV": "The Fermi level less the substrate's valence edge.", "work_of_separation_J_per_m2": "The energy to part the interface into two relaxed slabs, with the film still strained.", "shortest_distance_across_A": "The shortest distance between an atom of the substrate and one of the film.", "interface_dipole_eV": "How far joining raises the film's levels against the substrate's, from where a common vacuum level puts them.", "standard_errors": "Rough allowances for tied endings, a field in a slab, charge in r²SCAN's bands or a semimetal's gap on the k-mesh. They aren't statistical, and leave out the method's own error."}, "search": ["the learned potential PET-MAD, with D3's dispersion, relaxed 32 placings of 2 pairs of endings, and has a work of separation of 2.56 J/m² for this one", "Sc₂S₃ ends, before relaxing and in one cell of its face, in ScS₂, Sc₂S₂ at 1.8 Å", "PtCoO₂ ends, before relaxing and in one cell of its face, in Pt, O at 2.0 Å, Co at 3.0 Å"], "other_endings": [], "bonding": "shortest distance across 2.24 Å (Pt–S, the film's atom first); contacts within 1.17 times their covalent radii and 0.7 Å of both atoms' shortest: Pt–S 9.1 per nm² at 2.24–2.41 Å, Pt–Sc 6.5 per nm² at 2.42–2.88 Å", "structure": {"cell_A": [[-4.281, 6.018, 0.0], [-8.46, -6.018, 0.0], [0.0, 0.0, 46.08]], "symbols": "Sc S S Sc S S Sc S S Sc Sc S S Sc S S Sc S S Sc Sc S S Sc S S Sc S S Sc Sc S S Sc S S Sc S S Sc Sc S S Sc S S Sc S S Sc Sc S S Sc S S Sc S S Sc Sc S S Sc S S Sc S S Sc Sc S S Sc S S Sc S S Sc O Co O Pt O Co O Pt O Co O Pt O Co O Pt O Co O Pt O Co O Pt O Co O Pt O Co O Pt O Co O Pt O Co O Pt O Co O Pt O Co O Pt O Co O Pt O Co O Pt O Co O Pt O Co O Pt O Co O Pt O Co O Pt O Co O Pt O Co O Pt O Co O Pt O Co O Pt", "substrate_atoms": 80, "positions_from_the_learned_potential_A": [[-10.6, -3.0, 7.3], [-8.63, -1.59, 7.03], [-4.11, 1.59, 7.03], [-7.42, -3.01, 8.77], [-1.09, 1.5, 8.9], [-11.66, -1.5, 8.9], [-9.56, 0.0, 8.81], [-4.24, 1.57, 10.64], [-8.5, -1.57, 10.64], [-2.14, 3.01, 10.75], [-7.42, -3.01, 12.51], [-3.21, 4.45, 12.57], [-9.53, -4.45, 12.57], [-0.0, 0.0, 14.3], [-8.45, -1.55, 14.36], [-4.29, 1.55, 14.36], [-2.14, 3.01, 14.41], [-9.47, -4.54, 16.14], [-3.27, 4.54, 16.14], [-7.42, -3.01, 16.2], [-0.0, 0.0, 18.03], [-4.32, 1.53, 18.08], [-8.42, -1.53, 18.08], [-3.19, 0.0, 19.82], [-3.24, 4.56, 19.87], [-1.04, 1.46, 19.87], [-5.33, 3.01, 19.92], [-8.49, -1.44, 21.66], [-4.26, 1.44, 21.66], [-4.28, 6.02, 21.72], [-3.2, -0.01, 23.51], [-1.08, 1.44, 23.58], [-11.65, -1.46, 23.58], [-10.59, -3.01, 25.29], [-4.21, 1.47, 25.38], [-8.49, -1.49, 25.34], [-4.29, 5.99, 25.37], [-3.31, 4.5, 27.24], [-9.5, -4.45, 26.99], [-9.57, -0.13, 27.13], [-4.23, -3.0, 7.3], [-2.26, -1.59, 7.03], [-10.48, 1.59, 7.03], [-5.33, 3.01, 8.77], [-7.46, 1.5, 8.9], [-5.29, -1.5, 8.9], [-3.19, 0.0, 8.81], [-6.33, -4.45, 10.64], [-6.41, 4.45, 10.64], [-4.23, -3.01, 10.75], [-5.33, 3.01, 12.51], [-5.3, -1.57, 12.57], [-7.44, 1.57, 12.57], [-6.37, 0.0, 14.3], [-6.36, 4.47, 14.36], [-6.38, -4.47, 14.36], [-8.51, 3.01, 14.41], [-7.38, 1.48, 16.14], [-5.36, -1.48, 16.14], [-5.33, 3.01, 16.2], [-6.37, 0.0, 18.03], [-6.41, -4.49, 18.08], [-6.33, 4.49, 18.08], [-9.56, 0.0, 19.82], [-5.33, -1.46, 19.87], [-7.41, 1.46, 19.87], [-7.42, -3.01, 19.92], [-2.12, -1.44, 21.66], [-10.63, 1.44, 21.66], [-6.37, 0.0, 21.72], [-9.54, -0.0, 23.53], [-7.44, 1.44, 23.64], [-5.31, -1.44, 23.63], [-4.26, -3.01, 25.32], [-10.57, 1.43, 25.41], [-6.43, 4.46, 25.28], [-6.34, 0.01, 25.45], [-5.3, -1.54, 27.24], [-7.44, 1.6, 27.24], [-3.05, -0.04, 27.07], [-9.91, -0.18, 39.05], [-11.57, -0.01, 38.18], [-0.48, 0.16, 37.19], [-0.48, 0.16, 35.22], [-0.45, 0.17, 33.22], [-9.85, -0.22, 32.25], [-11.48, -0.02, 31.28], [-11.48, -0.16, 29.2], [-5.26, -3.46, 39.05], [-6.92, -3.29, 38.18], [-8.57, -3.13, 37.19], [-8.57, -3.12, 35.22], [-8.57, -3.12, 33.22], [-5.19, -3.5, 32.25], [-6.85, -3.34, 31.32], [-6.89, -3.42, 29.26], [-7.58, -1.82, 39.05], [-9.25, -1.65, 38.18], [-10.9, -1.48, 37.19], [-10.89, -1.48, 35.22], [-10.89, -1.47, 33.21], [-7.53, -1.86, 32.26], [-9.18, -1.69, 31.35], [-9.06, -1.72, 29.19], [-6.84, 3.65, 39.05], [-4.22, -2.2, 38.18], [-5.87, -2.03, 37.19], [-5.87, -2.03, 35.22], [-5.87, -2.03, 33.21], [-6.76, 3.62, 32.27], [-4.11, -2.24, 31.3], [-4.23, -2.12, 29.26], [-4.89, -0.73, 39.05], [-6.55, -0.56, 38.18], [-8.2, -0.39, 37.19], [-8.2, -0.39, 35.22], [-8.19, -0.37, 33.21], [-4.82, -0.77, 32.28], [-6.5, -0.59, 31.29], [-6.41, -0.7, 29.23], [-7.21, 0.91, 39.05], [-8.88, 1.09, 38.18], [-10.53, 1.25, 37.19], [-10.52, 1.26, 35.22], [-10.52, 1.27, 33.21], [-7.15, 0.89, 32.24], [-8.82, 1.04, 31.28], [-8.62, 1.12, 29.23], [-4.15, 4.74, 39.05], [-5.81, 4.92, 38.18], [-3.18, -0.94, 37.19], [-3.17, -0.93, 35.22], [-3.17, -0.94, 33.23], [-4.08, 4.71, 32.25], [-5.74, 4.89, 31.35], [-1.6, -1.11, 29.19], [-2.19, 0.37, 39.05], [-3.85, 0.54, 38.18], [-5.5, 0.7, 37.19], [-5.5, 0.71, 35.22], [-5.51, 0.71, 33.22], [-2.12, 0.33, 32.29], [-3.77, 0.5, 31.42], [-3.89, 0.65, 29.28], [-4.52, 2.01, 39.05], [-6.18, 2.18, 38.18], [-7.83, 2.35, 37.19], [-7.83, 2.35, 35.22], [-7.82, 2.35, 33.21], [-4.45, 1.97, 32.29], [-6.06, 2.16, 31.29], [-6.2, 2.16, 29.19], [-7.96, -4.56, 39.05], [-9.62, -4.39, 38.18], [-2.81, 1.8, 37.19], [-2.8, 1.8, 35.22], [-2.8, 1.81, 33.23], [-7.89, -4.59, 32.25], [-9.55, -4.43, 31.29], [-9.55, -4.42, 29.24], [-10.28, -2.92, 39.05], [-3.48, 3.27, 38.18], [-5.13, 3.44, 37.19], [-5.13, 3.44, 35.22], [-5.12, 3.46, 33.22], [-10.22, -2.95, 32.26], [-3.43, 3.2, 31.3], [-3.51, 3.3, 29.24]], "relaxed_positions_A": [[-10.6, -3.0, 7.3], [-8.63, -1.59, 7.03], [-4.11, 1.59, 7.03], [-7.42, -3.01, 8.77], [-1.09, 1.5, 8.9], [-11.66, -1.5, 8.9], [-9.56, 0.0, 8.81], [-4.24, 1.57, 10.64], [-8.5, -1.57, 10.64], [-2.14, 3.01, 10.75], [-7.42, -3.01, 12.51], [-3.21, 4.45, 12.57], [-9.53, -4.45, 12.57], [0.0, 0.0, 14.3], [-8.45, -1.55, 14.36], [-4.29, 1.55, 14.36], [-2.14, 3.01, 14.41], [-9.47, -4.54, 16.14], [-3.27, 4.54, 16.14], [-7.42, -3.01, 16.2], [0.0, 0.0, 18.03], [-4.32, 1.53, 18.08], [-8.42, -1.53, 18.08], [-3.19, 0.0, 19.82], [-3.24, 4.56, 19.87], [-1.04, 1.46, 19.87], [-5.33, 3.01, 19.92], [-8.49, -1.44, 21.66], [-4.26, 1.44, 21.66], [-4.28, 6.02, 21.72], [-3.19, -0.03, 23.53], [-1.08, 1.42, 23.59], [-11.65, -1.46, 23.57], [-10.6, -3.03, 25.29], [-4.2, 1.46, 25.36], [-8.45, -1.53, 25.27], [-4.28, 5.97, 25.4], [-3.32, 4.51, 27.29], [-9.5, -4.44, 27.0], [-9.48, -0.26, 27.16], [-4.23, -3.0, 7.3], [-2.26, -1.59, 7.03], [-10.48, 1.59, 7.03], [-5.33, 3.01, 8.77], [-7.46, 1.5, 8.9], [-5.29, -1.5, 8.9], [-3.19, 0.0, 8.81], [-6.33, -4.45, 10.64], [-6.41, 4.45, 10.64], [-4.23, -3.01, 10.75], [-5.33, 3.01, 12.51], [-5.3, -1.57, 12.57], [-7.44, 1.57, 12.57], [-6.37, 0.0, 14.3], [-6.36, 4.47, 14.36], [-6.38, -4.47, 14.36], [-8.51, 3.01, 14.41], [-7.38, 1.48, 16.14], [-5.36, -1.48, 16.14], [-5.33, 3.01, 16.2], [-6.37, 0.0, 18.03], [-6.41, -4.49, 18.08], [-6.33, 4.49, 18.08], [-9.56, 0.0, 19.82], [-5.33, -1.46, 19.87], [-7.41, 1.46, 19.87], [-7.42, -3.01, 19.92], [-2.12, -1.44, 21.66], [-10.63, 1.44, 21.66], [-6.37, 0.0, 21.72], [-9.55, -0.01, 23.54], [-7.43, 1.44, 23.65], [-5.32, -1.44, 23.63], [-4.27, -3.03, 25.33], [-10.55, 1.38, 25.43], [-6.44, 4.43, 25.26], [-6.32, 0.01, 25.46], [-5.33, -1.56, 27.3], [-7.44, 1.63, 27.28], [-3.03, -0.08, 27.11], [-9.91, -0.17, 39.05], [-11.57, 0.0, 38.19], [-0.48, 0.17, 37.2], [-0.48, 0.17, 35.23], [-0.46, 0.18, 33.23], [-9.85, -0.21, 32.27], [-11.49, -0.01, 31.27], [-11.49, -0.11, 29.2], [-5.26, -3.45, 39.05], [-6.92, -3.28, 38.19], [-8.57, -3.12, 37.2], [-8.57, -3.11, 35.23], [-8.57, -3.11, 33.23], [-5.2, -3.49, 32.25], [-6.87, -3.32, 31.3], [-6.92, -3.36, 29.28], [-7.58, -1.81, 39.05], [-9.25, -1.64, 38.19], [-10.9, -1.47, 37.2], [-10.89, -1.47, 35.23], [-10.89, -1.46, 33.22], [-7.54, -1.84, 32.27], [-9.18, -1.68, 31.36], [-9.13, -1.69, 29.18], [-6.84, 3.66, 39.05], [-4.22, -2.19, 38.19], [-5.87, -2.02, 37.2], [-5.87, -2.02, 35.23], [-5.87, -2.02, 33.22], [-6.76, 3.63, 32.27], [-4.11, -2.22, 31.3], [-4.22, -2.08, 29.27], [-4.89, -0.72, 39.05], [-6.55, -0.55, 38.19], [-8.2, -0.38, 37.2], [-8.2, -0.38, 35.23], [-8.2, -0.36, 33.22], [-4.82, -0.75, 32.28], [-6.5, -0.57, 31.29], [-6.44, -0.67, 29.24], [-7.21, 0.92, 39.05], [-8.88, 1.1, 38.19], [-10.53, 1.26, 37.2], [-10.52, 1.27, 35.23], [-10.53, 1.28, 33.21], [-7.16, 0.9, 32.24], [-8.83, 1.05, 31.28], [-8.66, 1.14, 29.24], [-4.15, 4.75, 39.05], [-5.81, 4.93, 38.19], [-3.18, -0.93, 37.2], [-3.17, -0.92, 35.23], [-3.18, -0.93, 33.24], [-4.09, 4.72, 32.25], [-5.75, 4.9, 31.35], [-1.58, -1.09, 29.16], [-2.19, 0.38, 39.05], [-3.85, 0.55, 38.19], [-5.5, 0.71, 37.2], [-5.5, 0.72, 35.23], [-5.52, 0.72, 33.23], [-2.13, 0.34, 32.3], [-3.77, 0.51, 31.4], [-3.89, 0.67, 29.25], [-4.52, 2.02, 39.05], [-6.18, 2.19, 38.19], [-7.83, 2.35, 37.2], [-7.83, 2.36, 35.23], [-7.83, 2.36, 33.22], [-4.45, 1.98, 32.28], [-6.07, 2.17, 31.28], [-6.2, 2.16, 29.22], [-7.96, -4.55, 39.05], [-9.62, -4.38, 38.19], [-2.81, 1.81, 37.2], [-2.8, 1.81, 35.23], [-2.81, 1.82, 33.24], [-7.9, -4.58, 32.25], [-9.56, -4.42, 31.29], [-9.56, -4.41, 29.24], [-10.28, -2.91, 39.05], [-3.48, 3.28, 38.19], [-5.13, 3.45, 37.2], [-5.13, 3.45, 35.23], [-5.12, 3.47, 33.23], [-10.22, -2.94, 32.27], [-3.42, 3.22, 31.29], [-3.48, 3.32, 29.24]], "largest_force_eV_per_A": 0.036}, "notes_on_the_results": {"warnings": ["The Fermi level has reached r²SCAN's own conduction band, whose carriers hold it back, so the barriers are less sure. The edges are read just behind the relaxed atoms."]}, "run_times": ["structure search with the learned potential PET-MAD and D3 (168 atoms): 488 s on 16 vCPUs (AMD EPYC).", "r²SCAN+rVV10 potentials and edges of a bulk crystal in our DFT code (20 atoms): 6 s on 16 vCPUs (AMD EPYC).", "HSE06 band edges of a bulk crystal in our DFT code (20 atoms): 10 s on 60 vCPUs (AMD EPYC).", "r²SCAN+rVV10 relaxation of a slab in our DFT code, 3 runs (80 to 168 atoms): 23 to 350 s each on 16 vCPUs (AMD EPYC, Intel Xeon).", "r²SCAN+rVV10 single point of a slab in our DFT code, 3 runs (80 to 168 atoms): 64 to 419 s each on 16 vCPUs (AMD EPYC, Intel Xeon)."]}